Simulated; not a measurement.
{"series": "Diffusion of O along grain boundaries of Ag (fcc)", "what_changes": "the boundary", "about": "These values are gathered from the members' own records, and the series may have further members that aren't given here. A pair of members is compared in the methods that have both. The methods disagree on it if two put it in opposite orders, each by more than any stated margin, and it's otherwise too close to tell if one is within that margin. Signs are counted likewise. A percentage is null where the mean size is within the margin. Agreement between methods doesn't show that they're right.", "quantities": [{"quantity": "activation energy in the easiest direction, in eV", "methods_and_checks": ["r²SCAN forms and saddles in the DFT code, from a learned potential's search, with the other methods as single points on those structures, scaled to their own lattices. They're at 0 K, with one defect in a small periodic cell. Each activation energy counts from the lowest state in its own cell, so a boundary that binds the mover can have a higher one than the crystal and still carry more. H, B, C, N and O were made to travel only as interstitials. This sort missed its lab check, of activation energies in metals. Differences between guests in one metal were off by 0.41 eV, or 148% of their measured size. Differences between metals' self-diffusion were off by 0.50 eV, or 54% of their measured size. Most guests' measurements are of the triple product, which includes segregation, and were compared with the route's top over the guest in the perfect crystal. The median of three of our higher-energy boundaries stood for a polycrystal. Each was taken in its easiest direction, though a real polycrystal needs the harder ones too."], "members": [{"member": "Σ11 (113)[1-10] symmetric tilt boundary", "note": "For O as an interstitial, at the boundary: at its highest point along [1-10] the two sides have sheared by 0.5 Å, which one defect couldn't do to a wide boundary, so that barrier may depend on the cell's width.", "r²SCAN": 0.71, "PBEsol": 0.81, "RPBE": 0.58}, {"member": "Σ9 (221)[1-10] symmetric tilt boundary", "r²SCAN": 0.17, "PBEsol": 0.18, "RPBE": 0.12}, {"member": "Σ5 (310)[001] symmetric tilt boundary", "r²SCAN": 0.32, "PBEsol": 0.36, "RPBE": 0.25}, {"member": "Σ17 (410)[001] symmetric tilt boundary", "r²SCAN": 0.29, "PBEsol": 0.24, "RPBE": 0.26}, {"member": "Σ5 (210)[001] symmetric tilt boundary", "r²SCAN": 0.22, "PBEsol": 0.25, "RPBE": 0.17}], "agreement": {"margin": 0.05, "all methods": {"on_each_member's_sign": {"agree": 5, "disagree": 0}, "on_each_pair's_order": {"agree": 7, "disagree": 0, "too_close_to_tell": 3}}, "PBEsol against r²SCAN": {"on_each_member's_sign": {"agree": 5, "disagree": 0}, "on_each_pair's_order": {"agree": 7, "disagree": 0, "too_close_to_tell": 3}, "mean_difference": 0.026, "mean_absolute_difference_as_percent_of_the_mean_size": 13.5, "mean_absolute_difference_in_changes_between_members_as_percent_of_their_mean_size": 28.0}, "RPBE against r²SCAN": {"on_each_member's_sign": {"agree": 5, "disagree": 0}, "on_each_pair's_order": {"agree": 8, "disagree": 0, "too_close_to_tell": 2}, "mean_difference": -0.066, "mean_absolute_difference_as_percent_of_the_mean_size": 19.3, "mean_absolute_difference_in_changes_between_members_as_percent_of_their_mean_size": 18.6}}}, {"quantity": "segregation energy of the lowest state, in eV (negative where it's bound)", "methods_and_checks": ["r²SCAN forms and saddles in the DFT code, from a learned potential's search, with the other methods as single points on those structures, scaled to their own lattices. They're at 0 K, with one defect in a small periodic cell. Each activation energy counts from the lowest state in its own cell, so a boundary that binds the mover can have a higher one than the crystal and still carry more. H, B, C, N and O were made to travel only as interstitials. This sort missed its lab check, of activation energies in metals. Differences between guests in one metal were off by 0.41 eV, or 148% of their measured size. Differences between metals' self-diffusion were off by 0.50 eV, or 54% of their measured size. Most guests' measurements are of the triple product, which includes segregation, and were compared with the route's top over the guest in the perfect crystal. The median of three of our higher-energy boundaries stood for a polycrystal. Each was taken in its easiest direction, though a real polycrystal needs the harder ones too."], "members": [{"member": "Σ11 (113)[1-10] symmetric tilt boundary", "note": "For O as an interstitial, at the boundary: at its highest point along [1-10] the two sides have sheared by 0.5 Å, which one defect couldn't do to a wide boundary, so that barrier may depend on the cell's width.", "r²SCAN": -0.48, "PBEsol": -0.63, "RPBE": -0.4}, {"member": "Σ9 (221)[1-10] symmetric tilt boundary", "r²SCAN": -0.66, "PBEsol": -0.89, "RPBE": -0.53}, {"member": "Σ5 (310)[001] symmetric tilt boundary", "r²SCAN": -0.7, "PBEsol": -0.91, "RPBE": -0.61}, {"member": "Σ17 (410)[001] symmetric tilt boundary", "r²SCAN": -0.91, "PBEsol": -1.04, "RPBE": -0.8}, {"member": "Σ5 (210)[001] symmetric tilt boundary", "r²SCAN": -0.57, "PBEsol": -0.8, "RPBE": -0.47}], "agreement": {"margin": 0.05, "all methods": {"on_each_member's_sign": {"agree": 5, "disagree": 0}, "on_each_pair's_order": {"agree": 9, "disagree": 0, "too_close_to_tell": 1}}, "PBEsol against r²SCAN": {"on_each_member's_sign": {"agree": 5, "disagree": 0}, "on_each_pair's_order": {"agree": 9, "disagree": 0, "too_close_to_tell": 1}, "mean_difference": -0.19, "mean_absolute_difference_as_percent_of_the_mean_size": 28.6, "mean_absolute_difference_in_changes_between_members_as_percent_of_their_mean_size": 28.3}, "RPBE against r²SCAN": {"on_each_member's_sign": {"agree": 5, "disagree": 0}, "on_each_pair's_order": {"agree": 9, "disagree": 0, "too_close_to_tell": 1}, "mean_difference": 0.102, "mean_absolute_difference_as_percent_of_the_mean_size": 15.4, "mean_absolute_difference_in_changes_between_members_as_percent_of_their_mean_size": 12.1}}}, {"quantity": "activation energy in the easiest direction less the perfect crystal's, in eV", "methods_and_checks": ["r²SCAN forms and saddles in the DFT code, from a learned potential's search, with the other methods as single points on those structures, scaled to their own lattices. They're at 0 K, with one defect in a small periodic cell. Each activation energy counts from the lowest state in its own cell, so a boundary that binds the mover can have a higher one than the crystal and still carry more. H, B, C, N and O were made to travel only as interstitials. This sort missed its lab check, of activation energies in metals. Differences between guests in one metal were off by 0.41 eV, or 148% of their measured size. Differences between metals' self-diffusion were off by 0.50 eV, or 54% of their measured size. Most guests' measurements are of the triple product, which includes segregation, and were compared with the route's top over the guest in the perfect crystal. The median of three of our higher-energy boundaries stood for a polycrystal. Each was taken in its easiest direction, though a real polycrystal needs the harder ones too."], "members": [{"member": "Σ11 (113)[1-10] symmetric tilt boundary", "note": "For O as an interstitial, at the boundary: at its highest point along [1-10] the two sides have sheared by 0.5 Å, which one defect couldn't do to a wide boundary, so that barrier may depend on the cell's width.", "r²SCAN": 0.24, "PBEsol": 0.33, "RPBE": 0.22}, {"member": "Σ9 (221)[1-10] symmetric tilt boundary", "r²SCAN": -0.3, "PBEsol": -0.29, "RPBE": -0.24}, {"member": "Σ5 (310)[001] symmetric tilt boundary", "r²SCAN": -0.16, "PBEsol": -0.12, "RPBE": -0.11}, {"member": "Σ17 (410)[001] symmetric tilt boundary", "r²SCAN": -0.18, "PBEsol": -0.23, "RPBE": -0.1}, {"member": "Σ5 (210)[001] symmetric tilt boundary", "r²SCAN": -0.25, "PBEsol": -0.22, "RPBE": -0.19}], "agreement": {"margin": 0.05, "all methods": {"on_each_member's_sign": {"agree": 5, "disagree": 0}, "on_each_pair's_order": {"agree": 7, "disagree": 0, "too_close_to_tell": 3}}, "PBEsol against r²SCAN": {"on_each_member's_sign": {"agree": 5, "disagree": 0}, "on_each_pair's_order": {"agree": 7, "disagree": 0, "too_close_to_tell": 3}, "mean_difference": 0.024, "mean_absolute_difference_as_percent_of_the_mean_size": 19.5, "mean_absolute_difference_in_changes_between_members_as_percent_of_their_mean_size": 26.5}, "RPBE against r²SCAN": {"on_each_member's_sign": {"agree": 5, "disagree": 0}, "on_each_pair's_order": {"agree": 8, "disagree": 0, "too_close_to_tell": 2}, "mean_difference": 0.046, "mean_absolute_difference_as_percent_of_the_mean_size": 23.9, "mean_absolute_difference_in_changes_between_members_as_percent_of_their_mean_size": 17.9}}}, {"quantity": "activation energy of that mover's dilute flux in the easiest direction less the perfect crystal's, in eV (with the segregation energy counted)", "methods_and_checks": ["r²SCAN forms and saddles in the DFT code, from a learned potential's search, with the other methods as single points on those structures, scaled to their own lattices. They're at 0 K, with one defect in a small periodic cell. Each activation energy counts from the lowest state in its own cell, so a boundary that binds the mover can have a higher one than the crystal and still carry more. H, B, C, N and O were made to travel only as interstitials. This sort missed its lab check, of activation energies in metals. Differences between guests in one metal were off by 0.41 eV, or 148% of their measured size. Differences between metals' self-diffusion were off by 0.50 eV, or 54% of their measured size. Most guests' measurements are of the triple product, which includes segregation, and were compared with the route's top over the guest in the perfect crystal. The median of three of our higher-energy boundaries stood for a polycrystal. Each was taken in its easiest direction, though a real polycrystal needs the harder ones too."], "members": [{"member": "Σ11 (113)[1-10] symmetric tilt boundary", "note": "For O as an interstitial, at the boundary: at its highest point along [1-10] the two sides have sheared by 0.5 Å, which one defect couldn't do to a wide boundary, so that barrier may depend on the cell's width.", "r²SCAN": -0.24, "PBEsol": -0.3, "RPBE": -0.18}, {"member": "Σ9 (221)[1-10] symmetric tilt boundary", "r²SCAN": -0.96, "PBEsol": -1.18, "RPBE": -0.77}, {"member": "Σ5 (310)[001] symmetric tilt boundary", "r²SCAN": -0.86, "PBEsol": -1.02, "RPBE": -0.72}, {"member": "Σ17 (410)[001] symmetric tilt boundary", "r²SCAN": -1.09, "PBEsol": -1.27, "RPBE": -0.9}, {"member": "Σ5 (210)[001] symmetric tilt boundary", "r²SCAN": -0.82, "PBEsol": -1.02, "RPBE": -0.66}], "agreement": {"margin": 0.05, "all methods": {"on_each_member's_sign": {"agree": 5, "disagree": 0}, "on_each_pair's_order": {"agree": 8, "disagree": 0, "too_close_to_tell": 2}}, "PBEsol against r²SCAN": {"on_each_member's_sign": {"agree": 5, "disagree": 0}, "on_each_pair's_order": {"agree": 9, "disagree": 0, "too_close_to_tell": 1}, "mean_difference": -0.164, "mean_absolute_difference_as_percent_of_the_mean_size": 20.7, "mean_absolute_difference_in_changes_between_members_as_percent_of_their_mean_size": 19.6}, "RPBE against r²SCAN": {"on_each_member's_sign": {"agree": 5, "disagree": 0}, "on_each_pair's_order": {"agree": 8, "disagree": 0, "too_close_to_tell": 2}, "mean_difference": 0.148, "mean_absolute_difference_as_percent_of_the_mean_size": 18.6, "mean_absolute_difference_in_changes_between_members_as_percent_of_their_mean_size": 16.8}}}]}